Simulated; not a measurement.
{"series": "Wet etching by OH⁻, with 3 further water molecules: Si(OH)₃ bound to a larger piece of Si or SiGe", "what_changes": "the group that leaves", "about": "These values are gathered from the members' own records, and the series may have further members that aren't given here. A pair of members is compared in the methods that have both. The methods disagree on it if two put it in opposite orders, each by more than any stated margin, and it's otherwise too close to tell if one is within that margin. Signs are counted likewise. A percentage is null where the mean size is within the margin. Agreement between methods doesn't show that they're right.", "quantities": [{"quantity": "the free-energy barrier at 25 °C, in kJ/mol, as the largest rise from the separate reactants, their complex or an intermediate", "methods_and_checks": ["Each cluster is a free molecule, whose name gives the bond that breaks after a dash, or as atoms 1 and 2 of its SMILES, and one step's rate isn't a film's etch rate. The functionals' values are def2-TZVPD single points by PySCF 2.15.1, in SMD water unless another continuum is named, on B3LYP-D4's structures, which a learned potential proposed, and with B3LYP-D4's vibrations. Any CCSD(T) is Psi4 1.11's DLPNO, with MP2's correction to the basis limit and ωB97M-V's solvation. The separate reactants are the cluster alone, and the etchant with its waters, each at 1 mol/L but for water, which is pure. Every method's barrier is along the path whose top is the lowest found by ωB97M-V, though it may start from a minimum beside that path, and every method's highest free energy is on that same path, which needn't be the lowest by the other methods. These calculations missed their check against measurements. ωB97M-V's barriers are 13 kJ/mol (17%) off on average for molecules in water, and order 49 of 53 clearly different pairs rightly, but its differences are about as far off as the measured ones are large. Against films' etch rates it's 27 kJ/mol (30%) off for Si, Ge and their compounds, and 44 (54%) too low for metals' oxides. It orders only 24 of 35 clear pairs of films rightly, and wrongly makes nitride faster than silica in dilute HF, and Ge slower than Si in H₂O₂.", "Water's own path also runs in such a bath, so a barrier above water's doesn't mean that this etchant slows the step."], "members": [{"member": "Si(OH)₃–SiH₃", "note": "Associative.", "ωB97M-V": 45.4, "PBE0-D3(BJ)": 53.9, "r²SCAN-D4": 49.3, "LC-ωPBE-D3(BJ)": 49.2, "CCSD(T)": 51.3, "ωB97M-V in C-PCM": 47.2}, {"member": "Si(OH)₃–SiH₂SiH₃", "note": "Associative.", "ωB97M-V": 46.6, "PBE0-D3(BJ)": 55.4, "r²SCAN-D4": 50.5, "LC-ωPBE-D3(BJ)": 49.5, "CCSD(T)": 53.4, "ωB97M-V in C-PCM": 45.9}, {"member": "Si(OH)₃–SiH(SiH₃)₂", "note": "Associative.", "ωB97M-V": 51.0, "PBE0-D3(BJ)": 60.5, "r²SCAN-D4": 55.2, "LC-ωPBE-D3(BJ)": 52.8, "ωB97M-V in C-PCM": 49.4}, {"member": "Si(OH)₃–Si(SiH₃)₃", "note": "Associative.", "ωB97M-V": 54.2, "PBE0-D3(BJ)": 64.1, "r²SCAN-D4": 58.4, "LC-ωPBE-D3(BJ)": 56.4, "ωB97M-V in C-PCM": 50.2}, {"member": "Si(OH)₃–Si(SiH₃)₂GeH₃", "note": "Associative.", "ωB97M-V": 54.7, "PBE0-D3(BJ)": 64.7, "r²SCAN-D4": 59.2, "LC-ωPBE-D3(BJ)": 56.7, "ωB97M-V in C-PCM": 51.2}, {"member": "Si(OH)₃–Si(SiH₃)(GeH₃)₂", "note": "Associative.", "ωB97M-V": 52.9, "PBE0-D3(BJ)": 62.4, "r²SCAN-D4": 57.2, "LC-ωPBE-D3(BJ)": 54.4, "ωB97M-V in C-PCM": 49.6}, {"member": "Si(OH)₃–Si(GeH₃)₃", "note": "Associative.", "ωB97M-V": 54.4, "PBE0-D3(BJ)": 64.0, "r²SCAN-D4": 58.6, "LC-ωPBE-D3(BJ)": 56.0, "ωB97M-V in C-PCM": 52.0}, {"member": "Si(OH)₃–Ge(SiH₃)₃", "note": "Associative.", "ωB97M-V": 56.5, "PBE0-D3(BJ)": 64.8, "r²SCAN-D4": 59.7, "LC-ωPBE-D3(BJ)": 58.7, "ωB97M-V in C-PCM": 53.1}, {"member": "Si(OH)₃–Ge(GeH₃)₃", "note": "Associative.", "ωB97M-V": 52.4, "PBE0-D3(BJ)": 60.3, "r²SCAN-D4": 55.9, "LC-ωPBE-D3(BJ)": 53.4, "ωB97M-V in C-PCM": 49.4}], "agreement": {"margin": 4.0, "all methods": {"on_each_member's_sign": {"agree": 9, "disagree": 0}, "on_each_pair's_order": {"agree": 6, "disagree": 0, "too_close_to_tell": 30}}, "PBE0-D3(BJ) against ωB97M-V": {"on_each_member's_sign": {"agree": 9, "disagree": 0}, "on_each_pair's_order": {"agree": 16, "disagree": 0, "too_close_to_tell": 20}, "mean_difference": 9.11, "mean_absolute_difference_as_percent_of_the_mean_size": 17.5, "mean_absolute_difference_in_changes_between_members_as_percent_of_their_mean_size": 20.8}, "r²SCAN-D4 against ωB97M-V": {"on_each_member's_sign": {"agree": 9, "disagree": 0}, "on_each_pair's_order": {"agree": 15, "disagree": 0, "too_close_to_tell": 21}, "mean_difference": 3.99, "mean_absolute_difference_as_percent_of_the_mean_size": 7.7, "mean_absolute_difference_in_changes_between_members_as_percent_of_their_mean_size": 11.0}, "LC-ωPBE-D3(BJ) against ωB97M-V": {"on_each_member's_sign": {"agree": 9, "disagree": 0}, "on_each_pair's_order": {"agree": 13, "disagree": 0, "too_close_to_tell": 23}, "mean_difference": 2.11, "mean_absolute_difference_as_percent_of_the_mean_size": 4.1, "mean_absolute_difference_in_changes_between_members_as_percent_of_their_mean_size": 22.0}, "ωB97M-V in C-PCM against ωB97M-V": {"on_each_member's_sign": {"agree": 9, "disagree": 0}, "on_each_pair's_order": {"agree": 6, "disagree": 0, "too_close_to_tell": 30}, "mean_difference": -2.23, "mean_absolute_difference_as_percent_of_the_mean_size": 5.1, "mean_absolute_difference_in_changes_between_members_as_percent_of_their_mean_size": 46.7}, "CCSD(T) against ωB97M-V": {"on_each_member's_sign": {"agree": 2, "disagree": 0}, "on_each_pair's_order": {"agree": 0, "disagree": 0, "too_close_to_tell": 1}, "mean_difference": 6.35, "mean_absolute_difference_as_percent_of_the_mean_size": 13.8, "mean_absolute_difference_in_changes_between_members_as_percent_of_their_mean_size": null}}}, {"quantity": "the path's highest free energy above the separate reactants at 25 °C, in kJ/mol", "methods_and_checks": ["Each cluster is a free molecule, whose name gives the bond that breaks after a dash, or as atoms 1 and 2 of its SMILES, and one step's rate isn't a film's etch rate. The functionals' values are def2-TZVPD single points by PySCF 2.15.1, in SMD water unless another continuum is named, on B3LYP-D4's structures, which a learned potential proposed, and with B3LYP-D4's vibrations. Any CCSD(T) is Psi4 1.11's DLPNO, with MP2's correction to the basis limit and ωB97M-V's solvation. The separate reactants are the cluster alone, and the etchant with its waters, each at 1 mol/L but for water, which is pure. Every method's barrier is along the path whose top is the lowest found by ωB97M-V, though it may start from a minimum beside that path, and every method's highest free energy is on that same path, which needn't be the lowest by the other methods. These calculations missed their check against measurements. ωB97M-V's barriers are 13 kJ/mol (17%) off on average for molecules in water, and order 49 of 53 clearly different pairs rightly, but its differences are about as far off as the measured ones are large. Against films' etch rates it's 27 kJ/mol (30%) off for Si, Ge and their compounds, and 44 (54%) too low for metals' oxides. It orders only 24 of 35 clear pairs of films rightly, and wrongly makes nitride faster than silica in dilute HF, and Ge slower than Si in H₂O₂.", "Water's own path also runs in such a bath, so a barrier above water's doesn't mean that this etchant slows the step."], "members": [{"member": "Si(OH)₃–SiH₃", "ωB97M-V": 31.3, "PBE0-D3(BJ)": 36.2, "r²SCAN-D4": 27.8, "LC-ωPBE-D3(BJ)": 40.4, "CCSD(T)": 37.2, "ωB97M-V in C-PCM": 26.9}, {"member": "Si(OH)₃–SiH₂SiH₃", "ωB97M-V": 30.2, "PBE0-D3(BJ)": 35.0, "r²SCAN-D4": 26.8, "LC-ωPBE-D3(BJ)": 39.1, "CCSD(T)": 36.5, "ωB97M-V in C-PCM": 26.7}, {"member": "Si(OH)₃–SiH(SiH₃)₂", "ωB97M-V": 34.1, "PBE0-D3(BJ)": 40.0, "r²SCAN-D4": 31.2, "LC-ωPBE-D3(BJ)": 42.5, "ωB97M-V in C-PCM": 30.8}, {"member": "Si(OH)₃–Si(SiH₃)₃", "ωB97M-V": 35.8, "PBE0-D3(BJ)": 41.7, "r²SCAN-D4": 32.9, "LC-ωPBE-D3(BJ)": 44.2, "ωB97M-V in C-PCM": 32.2}, {"member": "Si(OH)₃–Si(SiH₃)₂GeH₃", "ωB97M-V": 32.8, "PBE0-D3(BJ)": 38.6, "r²SCAN-D4": 30.3, "LC-ωPBE-D3(BJ)": 41.1, "ωB97M-V in C-PCM": 30.2}, {"member": "Si(OH)₃–Si(SiH₃)(GeH₃)₂", "ωB97M-V": 33.9, "PBE0-D3(BJ)": 39.6, "r²SCAN-D4": 31.3, "LC-ωPBE-D3(BJ)": 42.1, "ωB97M-V in C-PCM": 30.9}, {"member": "Si(OH)₃–Si(GeH₃)₃", "ωB97M-V": 35.8, "PBE0-D3(BJ)": 41.7, "r²SCAN-D4": 33.3, "LC-ωPBE-D3(BJ)": 44.1, "ωB97M-V in C-PCM": 32.4}, {"member": "Si(OH)₃–Ge(SiH₃)₃", "ωB97M-V": 36.6, "PBE0-D3(BJ)": 41.7, "r²SCAN-D4": 32.9, "LC-ωPBE-D3(BJ)": 44.7, "ωB97M-V in C-PCM": 32.4}, {"member": "Si(OH)₃–Ge(GeH₃)₃", "ωB97M-V": 34.7, "PBE0-D3(BJ)": 39.8, "r²SCAN-D4": 32.3, "LC-ωPBE-D3(BJ)": 42.8, "ωB97M-V in C-PCM": 27.3}], "agreement": {"margin": 4.0, "all methods": {"on_each_member's_sign": {"agree": 9, "disagree": 0}, "on_each_pair's_order": {"agree": 4, "disagree": 0, "too_close_to_tell": 32}}, "PBE0-D3(BJ) against ωB97M-V": {"on_each_member's_sign": {"agree": 9, "disagree": 0}, "on_each_pair's_order": {"agree": 7, "disagree": 0, "too_close_to_tell": 29}, "mean_difference": 5.46, "mean_absolute_difference_as_percent_of_the_mean_size": 16.1, "mean_absolute_difference_in_changes_between_members_as_percent_of_their_mean_size": null}, "r²SCAN-D4 against ωB97M-V": {"on_each_member's_sign": {"agree": 9, "disagree": 0}, "on_each_pair's_order": {"agree": 7, "disagree": 0, "too_close_to_tell": 29}, "mean_difference": -2.93, "mean_absolute_difference_as_percent_of_the_mean_size": 8.7, "mean_absolute_difference_in_changes_between_members_as_percent_of_their_mean_size": null}, "LC-ωPBE-D3(BJ) against ωB97M-V": {"on_each_member's_sign": {"agree": 9, "disagree": 0}, "on_each_pair's_order": {"agree": 4, "disagree": 0, "too_close_to_tell": 32}, "mean_difference": 8.42, "mean_absolute_difference_as_percent_of_the_mean_size": 24.8, "mean_absolute_difference_in_changes_between_members_as_percent_of_their_mean_size": null}, "ωB97M-V in C-PCM against ωB97M-V": {"on_each_member's_sign": {"agree": 9, "disagree": 0}, "on_each_pair's_order": {"agree": 6, "disagree": 0, "too_close_to_tell": 30}, "mean_difference": -3.93, "mean_absolute_difference_as_percent_of_the_mean_size": 11.6, "mean_absolute_difference_in_changes_between_members_as_percent_of_their_mean_size": null}, "CCSD(T) against ωB97M-V": {"on_each_member's_sign": {"agree": 2, "disagree": 0}, "on_each_pair's_order": {"agree": 0, "disagree": 0, "too_close_to_tell": 1}, "mean_difference": 6.1, "mean_absolute_difference_as_percent_of_the_mean_size": 19.8, "mean_absolute_difference_in_changes_between_members_as_percent_of_their_mean_size": null}}}]}